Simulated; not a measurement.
{"material": "Pca2₁ HfO₂(100) on R-3m GeSb₂Te₄(0001)", "family": "junctions of semiconductors and insulators", "design": {"substrate": "GeSb2Te4", "film": "HfO2 Pca2_1", "fit": 1}, "method": "One abrupt interface between two stoichiometric slabs in vacuum, at 0 K, with the film strained to the substrate. Indices are on the axes of each space group's standard setting. Each crystal was relaxed beforehand in r²SCAN+rVV10 in VASP. The learned potential PET-MAD ranked its faces and endings, and with D3 chose the arrangement, and but for magnetic metals and some other magnets set the film's thinning and inner displacements and each slab's far face, which DFT holds as they are. r²SCAN+rVV10 in our DFT code (PAW, 480 eV, dipole correction) relaxed up to 6 Å on each side of the interface, and the same atoms of each slab alone, for up to three pairs of endings. The values are those of the pair with the highest work of separation less the cost of its two cuts, which is the potential's less what the bare slabs gain in DFT. Band edges are those of the unstrained bulk crystals in HSE06, plus any spin–orbit shift, lined up by the atoms' potentials in each slab's middle, and followed to the interface along any field there. The spin–orbit shifts of GeSb₂Te₄ are HSE06's own, on that build. They're how far the whole zone's edges move, against the mean potential, when the coupling is turned on. The spin–orbit shifts of HfO₂ are from r²SCAN in VASP.", "check_against_measurements": {"summary": "The valence offsets were compared with published measurements on 103 pairs, whatever face was measured, and the conduction offsets on 40, many of them derived from measured gaps. They were 0.91 and 0.93 eV off (root mean square). Half of the valence offsets were within 0.38 eV, but 19 missed by over 1 eV, and the worst by 3.9 eV. Sorted afterwards, those with a face that is said to be made neutral by a partly filled plane, or with a warning of a field, did no better than predicting no change, and those with a gap of over 6 eV were about 1.2 eV off. The work and the dipole are unchecked. About a fifth of the library was added after this comparison: most of its magnets, ordered alloys and semimetals, every crystal of over 24 atoms, and those with Pr, Nd or a noble gas.", "properties": {"valence offset": {"bar": "missed, with a mean error in a change of 0.92 eV, against a bar of 0.35 and 1.76 for predicting no change", "least_change_taken_as_resolved": "0.95 eV"}, "conduction offset": {"bar": "missed, with a mean error in a change of 0.70 eV, against a bar of 0.35 and 1.42 for predicting no change", "least_change_taken_as_resolved": "0.95 eV"}}}, "known_limit": "Our DFT code often warns that a k-mesh, which is shifted off Γ, lacks the crystal's symmetry. For 107 bulk crystals with that warning, the HSE06 gaps were within 0.1 eV of VASP's. Its effect on the slabs is untested.", "warnings": ["GeSb₂Te₄ is a small ordered cell, which stands for a crystal whose mixed atoms are usually disordered. Its gap and band edges may differ from a random one's by a few tenths of an eV.", "Nothing tests how far the two crystals would react in time, or whether this interface could be grown. Other faces, endings or oxygen contents can give very different values."], "caution": "Some of these results are doubtful; see the notes after them.", "substrate": {"formula": "GeSb2Te4", "space_group": "R-3m", "lattice_lengths_A": [4.26, 4.26, 41.25], "face": "(0001)", "cells_in_the_ending": 1, "outer_planes_before_relaxing": "Te, Sb at 1.7 Å", "on_the_relaxed_bare_face": "each element's outermost atom lies at a depth of 0.0 Å for Te, 1.7 Å for Sb and 5.4 Å for Ge", "hse06_gap_eV": 0.12, "r2scan_rvv10_gap_without_spin_orbit_coupling_eV": 0.31, "spin_orbit_coupling_included": true, "bare_ionisation_energy_eV": 4.58, "bare_electron_affinity_eV": 4.46}, "film": {"formula": "HfO2", "space_group": "Pca2_1", "lattice_lengths_A": [5.223, 5.015, 5.037], "face": "(100)", "cells_in_the_ending": 1, "outer_planes_before_relaxing": "O, O at 0.5 Å, Hf at 1.1 Å, Hf at 1.4 Å (the cut goes through a plane of O₂, and leaves it partly filled, with O)", "on_the_relaxed_bare_face": "each element's outermost atom lies at a depth of 0.0 Å for O and 0.9 Å for Hf", "note": "The lattice lengths are the unstrained crystal's, and the bare levels the strained film's.", "hse06_gap_eV": 6.04, "r2scan_rvv10_gap_without_spin_orbit_coupling_eV": 4.95, "spin_orbit_coupling_included": true, "bare_ionisation_energy_eV": 8.59, "bare_electron_affinity_eV": 2.56}, "fit": "3 cells of HfO₂(100) on 5 of GeSb₂Te₄(0001), with [011] along [10-10], in 78.6 Å² and 196 atoms; the film is strained by +3.8% and −0.1% in the plane and −1.1% along its normal", "values": {"valence_offset_eV": -3.3, "conduction_offset_eV": 2.62, "work_of_separation_J_per_m2": 0.34, "shortest_distance_across_A": 3.04, "interface_dipole_eV": 0.71, "alignment": "straddling (type I), with the lower conduction edge in GeSb₂Te₄ and the higher valence edge in GeSb₂Te₄"}, "standard_errors": {}, "definitions": {"valence_offset_eV": "The film's valence edge less the substrate's.", "conduction_offset_eV": "The film's conduction edge less the substrate's.", "work_of_separation_J_per_m2": "The energy to part the interface into two relaxed slabs, with the film still strained.", "shortest_distance_across_A": "The shortest distance between an atom of the substrate and one of the film.", "interface_dipole_eV": "How far joining raises the film's levels against the substrate's, from where a common vacuum level puts them."}, "search": ["the learned potential PET-MAD, with D3's dispersion, relaxed 32 placings, and has a work of separation of 0.33 J/m² for this one", "GeSb₂Te₄ ends, before relaxing and in one cell of its face, in Te, Sb at 1.7 Å", "HfO₂ ends, before relaxing and in one cell of its face, in O, O at 0.5 Å, Hf at 1.1 Å, Hf at 1.4 Å (the cut goes through a plane of O₂, and leaves it partly filled, with O)"], "other_endings": [], "bonding": "shortest distance across 3.04 Å (O–Te, the film's atom first); contacts within 1.17 times their covalent radii and 0.7 Å of both atoms' shortest: Hf–Te 6.4 per nm² at 3.21–3.64 Å", "structure": {"cell_A": [[0.0, 7.378, 0.0], [-10.65, -3.689, 0.0], [0.0, 0.0, 57.6]], "symbols": "Te Sb Te Ge Te Sb Te Te Sb Te Ge Te Sb Te Te Sb Te Ge Te Sb Te Te Sb Te Ge Te Sb Te Te Sb Te Ge Te Sb Te Te Sb Te Ge Te Sb Te Te Sb Te Ge Te Sb Te Te Sb Te Ge Te Sb Te Te Sb Te Ge Te Sb Te Te Sb Te Ge Te Sb Te O O Hf Hf O O O O Hf Hf O O O O Hf Hf O O O O Hf Hf O O O O Hf Hf O O O O Hf Hf O O O O Hf Hf O O O O Hf Hf O O O O Hf Hf O O O O Hf Hf O O O O Hf Hf O O O O Hf Hf O O O O Hf Hf O O O O Hf Hf O O O O Hf Hf O O O O Hf Hf O O O O Hf Hf O O O O Hf Hf O O O O Hf Hf O O O O Hf Hf O O O O Hf Hf O O", "substrate_atoms": 70, "positions_from_the_learned_potential_A": [[-8.52, 2.46, 6.56], [-6.38, 1.23, 8.26], [-8.52, 0.0, 10.27], [-8.52, 2.46, 11.93], [-6.39, 1.23, 13.62], [-6.39, 3.69, 15.62], [-8.52, 2.46, 17.32], [-6.39, 1.23, 20.28], [-8.52, 0.0, 21.98], [-8.52, 2.46, 23.99], [-6.39, 1.23, 25.68], [-6.4, 3.67, 27.32], [-8.48, 2.53, 29.35], [-6.32, 1.21, 31.04], [-4.26, 2.46, 6.56], [-2.12, 1.23, 8.26], [-4.26, 0.0, 10.27], [-4.26, 2.46, 11.93], [-2.13, 1.23, 13.62], [-2.13, 3.69, 15.62], [-4.26, 2.46, 17.32], [-2.13, 1.23, 20.28], [-4.26, 0.0, 21.98], [-4.26, 2.46, 23.99], [-2.13, 1.23, 25.68], [-2.11, 3.69, 27.32], [-4.27, 2.48, 29.35], [-2.17, 1.24, 31.05], [-6.39, -1.23, 6.56], [-4.25, 4.92, 8.26], [-6.39, 3.69, 10.27], [-6.39, -1.23, 11.93], [-4.26, 4.92, 13.62], [-4.26, -0.0, 15.62], [-6.39, -1.23, 17.32], [-4.26, 4.92, 20.28], [-6.39, 3.69, 21.98], [-6.39, -1.23, 23.99], [-4.26, 4.92, 25.68], [-4.26, -0.03, 27.3], [-6.37, -1.16, 29.32], [-4.3, 4.9, 30.97], [-10.65, -1.23, 6.56], [-8.51, -2.46, 8.26], [-10.65, -3.69, 10.27], [-10.65, -1.23, 11.93], [-8.52, -2.46, 13.62], [-8.52, -0.0, 15.62], [-10.65, -1.23, 17.32], [-8.52, -2.46, 20.28], [-10.65, -3.69, 21.98], [-10.65, -1.23, 23.99], [-8.52, -2.46, 25.68], [-8.55, -0.0, 27.33], [-0.03, 2.54, 29.37], [-8.52, -2.43, 31.01], [-2.13, 6.15, 6.56], [-10.64, 1.23, 8.26], [-2.13, 3.69, 10.27], [-2.13, 6.15, 11.93], [-0.0, 4.92, 13.62], [-0.0, 7.38, 15.62], [-2.13, 6.15, 17.32], [-0.0, 4.92, 20.28], [-2.13, 3.69, 21.98], [-2.13, 6.15, 23.99], [-0.0, 4.92, 25.68], [-10.63, 3.67, 27.34], [-2.19, 6.22, 29.34], [-0.02, 4.95, 31.0], [-5.7, 1.25, 51.04], [-5.74, 5.06, 50.88], [-3.88, 4.99, 50.08], [-7.52, -2.39, 49.96], [-4.24, 3.19, 49.27], [-3.94, -0.61, 49.06], [-2.2, 4.91, 48.47], [-6.06, 5.09, 48.18], [-5.73, 3.08, 47.58], [-5.68, -0.5, 47.29], [-4.04, 3.72, 46.67], [-7.36, 3.27, 46.3], [-5.58, 1.44, 45.97], [-5.83, -1.76, 45.53], [-3.87, 5.03, 44.97], [-7.53, -2.47, 44.65], [-4.5, 3.27, 44.12], [-4.05, -0.68, 43.62], [-2.27, 4.86, 43.43], [-6.28, 5.11, 42.93], [-5.75, 3.06, 42.4], [-5.65, -0.5, 42.08], [-4.06, 3.78, 41.52], [-7.34, 3.28, 41.03], [-5.57, 1.44, 40.86], [-5.83, -1.76, 40.36], [-3.87, 5.03, 39.81], [-7.53, -2.47, 39.48], [-4.5, 3.27, 38.95], [-4.04, -0.66, 38.52], [-2.24, 4.86, 38.1], [-6.23, 5.08, 37.76], [-5.73, 3.12, 37.24], [-5.62, -0.56, 36.87], [-4.03, 3.52, 36.24], [-7.34, 2.87, 36.02], [-5.5, 1.08, 35.3], [-5.85, 5.24, 35.11], [-3.93, 4.92, 34.49], [-7.5, -2.45, 34.11], [-4.02, 3.11, 33.53], [-3.85, -0.7, 33.39], [-2.15, 4.94, 51.04], [-2.19, 1.38, 50.88], [-0.33, 1.3, 50.08], [-3.97, 1.3, 49.96], [-0.69, 6.88, 49.27], [-0.39, 3.08, 49.06], [-9.3, -2.47, 48.47], [-2.51, 1.4, 48.18], [-2.18, -0.6, 47.58], [-2.13, 3.19, 47.29], [-0.49, 0.03, 46.67], [-3.81, -0.42, 46.3], [-2.03, 5.13, 45.97], [-2.28, 1.93, 45.53], [-0.32, 1.34, 44.97], [-3.98, 1.22, 44.65], [-0.96, 6.96, 44.12], [-0.5, 3.01, 43.62], [-9.37, -2.52, 43.43], [-2.73, 1.42, 42.93], [-2.2, -0.63, 42.4], [-2.1, 3.19, 42.08], [-0.51, 0.09, 41.52], [-3.79, -0.41, 41.03], [-2.02, 5.13, 40.86], [-2.28, 1.93, 40.36], [-0.32, 1.34, 39.81], [-3.98, 1.22, 39.48], [-0.96, 6.96, 38.95], [-0.5, 3.02, 38.5], [-9.34, -2.52, 38.12], [-2.69, 1.41, 37.76], [-2.2, -0.54, 37.24], [-2.07, 3.15, 36.85], [-0.47, 7.2, 36.29], [-3.79, -0.84, 36.0], [-2.0, 4.72, 35.22], [-2.26, 1.49, 35.18], [-0.37, 1.07, 34.51], [-3.89, 1.18, 34.15], [-0.47, 6.69, 33.58], [-0.25, 2.78, 33.38], [-9.25, -2.44, 51.04], [-9.29, 1.38, 50.88], [-7.43, 1.3, 50.08], [-0.42, 4.99, 49.96], [-7.79, -0.5, 49.27], [-7.49, 3.08, 49.06], [-5.75, 1.22, 48.47], [-9.61, 1.4, 48.18], [-9.28, -0.6, 47.58], [-9.23, 3.19, 47.29], [-7.59, 0.03, 46.67], [-0.26, 3.27, 46.3], [-9.13, -2.25, 45.97], [-9.38, 1.93, 45.53], [-7.42, 1.34, 44.97], [-0.43, 4.91, 44.65], [-8.05, -0.42, 44.12], [-7.6, 3.01, 43.62], [-5.82, 1.17, 43.43], [-9.83, 1.42, 42.93], [-9.3, -0.63, 42.4], [-9.2, 3.19, 42.08], [-7.61, 0.09, 41.52], [-0.24, 3.28, 41.03], [-9.12, -2.25, 40.86], [-9.38, 1.93, 40.36], [-7.42, 1.34, 39.81], [-0.43, 4.91, 39.48], [-8.05, -0.42, 38.95], [-7.6, 3.03, 38.52], [-5.79, 1.16, 38.12], [-9.77, 1.39, 37.78], [-9.28, -0.56, 37.23], [-9.15, 3.13, 36.89], [-7.57, -0.18, 36.24], [-0.23, 3.01, 35.94], [-9.08, -2.63, 35.29], [-9.35, 1.53, 35.15], [-7.44, 1.28, 34.52], [-0.31, 4.65, 34.18], [-7.6, -0.48, 33.52], [-7.36, 3.03, 33.42]], "relaxed_positions_A": [[-8.52, 2.46, 6.56], [-6.38, 1.23, 8.26], [-8.52, 0.0, 10.27], [-8.52, 2.46, 11.93], [-6.39, 1.23, 13.62], [-6.39, 3.69, 15.62], [-8.52, 2.46, 17.32], [-6.39, 1.23, 20.28], [-8.52, 0.0, 21.98], [-8.52, 2.46, 23.99], [-6.39, 1.23, 25.68], [-6.4, 3.68, 27.34], [-8.48, 2.55, 29.36], [-6.31, 1.24, 31.06], [-4.26, 2.46, 6.56], [-2.12, 1.23, 8.26], [-4.26, 0.0, 10.27], [-4.26, 2.46, 11.93], [-2.13, 1.23, 13.62], [-2.13, 3.69, 15.62], [-4.26, 2.46, 17.32], [-2.13, 1.23, 20.28], [-4.26, 0.0, 21.98], [-4.26, 2.46, 23.99], [-2.13, 1.23, 25.68], [-2.11, 3.7, 27.34], [-4.27, 2.5, 29.36], [-2.17, 1.27, 31.08], [-6.39, -1.23, 6.56], [-4.25, 4.92, 8.26], [-6.39, 3.69, 10.27], [-6.39, -1.23, 11.93], [-4.26, 4.92, 13.62], [-4.26, 0.0, 15.62], [-6.39, -1.23, 17.32], [-4.26, 4.92, 20.28], [-6.39, 3.69, 21.98], [-6.39, -1.23, 23.99], [-4.26, 4.92, 25.68], [-4.26, -0.02, 27.34], [-6.37, -1.15, 29.35], [-4.3, 4.91, 31.0], [-10.65, -1.23, 6.56], [-8.51, -2.46, 8.26], [-10.65, -3.69, 10.27], [-10.65, -1.23, 11.93], [-8.52, -2.46, 13.62], [-8.52, 0.0, 15.62], [-10.65, -1.23, 17.32], [-8.52, -2.46, 20.28], [-10.65, -3.69, 21.98], [-10.65, -1.23, 23.99], [-8.52, -2.46, 25.68], [-8.55, 0.01, 27.36], [-0.03, 2.56, 29.38], [-8.54, -2.41, 31.05], [-2.13, 6.15, 6.56], [-10.64, 1.23, 8.26], [-2.13, 3.69, 10.27], [-2.13, 6.15, 11.93], [0.0, 4.92, 13.62], [0.0, 7.38, 15.62], [-2.13, 6.15, 17.32], [0.0, 4.92, 20.28], [-2.13, 3.69, 21.98], [-2.13, 6.15, 23.99], [0.0, 4.92, 25.68], [-10.64, 3.69, 27.37], [-2.18, 6.24, 29.36], [-0.01, 4.98, 31.03], [-5.69, 1.21, 51.04], [-5.73, 5.03, 50.89], [-3.87, 4.95, 50.08], [-7.5, -2.43, 49.96], [-4.23, 3.16, 49.28], [-3.93, -0.65, 49.06], [-2.19, 4.87, 48.48], [-6.05, 5.05, 48.19], [-5.72, 3.05, 47.59], [-5.67, -0.53, 47.3], [-4.03, 3.68, 46.68], [-7.35, 3.24, 46.3], [-5.57, 1.41, 45.97], [-5.82, -1.79, 45.53], [-3.86, 5.0, 44.98], [-7.52, -2.51, 44.65], [-4.49, 3.23, 44.12], [-4.04, -0.71, 43.63], [-2.26, 4.82, 43.43], [-6.27, 5.08, 42.94], [-5.74, 3.03, 42.41], [-5.63, -0.54, 42.08], [-4.04, 3.74, 41.53], [-7.33, 3.25, 41.03], [-5.56, 1.4, 40.86], [-5.82, -1.79, 40.37], [-3.86, 5.0, 39.81], [-7.52, -2.51, 39.49], [-4.49, 3.23, 38.96], [-4.04, -0.7, 38.53], [-2.23, 4.84, 38.13], [-6.23, 5.04, 37.77], [-5.72, 3.07, 37.23], [-5.64, -0.59, 36.87], [-4.03, 3.56, 36.28], [-7.35, 2.91, 36.04], [-5.51, 1.14, 35.36], [-5.84, 5.27, 35.13], [-3.93, 4.93, 34.5], [-7.51, -2.4, 34.14], [-4.02, 3.1, 33.59], [-3.85, -0.69, 33.42], [-2.14, 4.9, 51.04], [-2.18, 1.34, 50.89], [-0.32, 1.26, 50.08], [-3.95, 1.26, 49.96], [-0.68, 6.85, 49.28], [-0.38, 3.04, 49.06], [-9.29, -2.51, 48.48], [-2.5, 1.36, 48.19], [-2.17, -0.64, 47.59], [-2.12, 3.15, 47.3], [-0.48, -0.01, 46.68], [-3.8, -0.45, 46.3], [-2.02, 5.09, 45.97], [-2.27, 1.9, 45.53], [-0.31, 1.31, 44.98], [-3.97, 1.18, 44.65], [-0.94, 6.92, 44.12], [-0.49, 2.97, 43.63], [-9.36, -2.56, 43.43], [-2.72, 1.39, 42.94], [-2.19, -0.66, 42.41], [-2.08, 3.15, 42.08], [-0.49, 0.05, 41.53], [-3.78, -0.44, 41.03], [-2.01, 5.09, 40.86], [-2.27, 1.9, 40.37], [-0.31, 1.31, 39.81], [-3.97, 1.18, 39.49], [-0.94, 6.92, 38.96], [-0.5, 2.98, 38.51], [-9.33, -2.55, 38.15], [-2.7, 1.37, 37.77], [-2.2, -0.58, 37.24], [-2.07, 3.13, 36.86], [-0.47, 7.22, 36.32], [-3.8, -0.78, 36.0], [-2.01, 4.76, 35.26], [-2.25, 1.52, 35.2], [-0.36, 1.09, 34.52], [-3.89, 1.17, 34.19], [-0.49, 6.71, 33.63], [-0.24, 2.8, 33.41], [-9.24, -2.48, 51.04], [-9.28, 1.34, 50.89], [-7.42, 1.26, 50.08], [-0.4, 4.95, 49.96], [-7.78, -0.53, 49.28], [-7.48, 3.04, 49.06], [-5.74, 1.18, 48.48], [-9.6, 1.36, 48.19], [-9.27, -0.64, 47.59], [-9.22, 3.15, 47.3], [-7.58, -0.01, 46.68], [-0.25, 3.24, 46.3], [-9.12, -2.28, 45.97], [-9.37, 1.9, 45.53], [-7.41, 1.31, 44.98], [-0.42, 4.87, 44.65], [-8.04, -0.46, 44.12], [-7.59, 2.97, 43.63], [-5.81, 1.13, 43.43], [-9.82, 1.39, 42.94], [-9.29, -0.66, 42.41], [-9.18, 3.15, 42.08], [-7.59, 0.05, 41.53], [-0.23, 3.25, 41.03], [-9.11, -2.29, 40.86], [-9.37, 1.9, 40.37], [-7.41, 1.31, 39.81], [-0.42, 4.87, 39.49], [-8.04, -0.46, 38.96], [-7.59, 2.99, 38.54], [-5.79, 1.13, 38.15], [-9.76, 1.35, 37.79], [-9.28, -0.62, 37.22], [-9.17, 3.09, 36.91], [-7.57, -0.17, 36.27], [-0.23, 3.06, 35.96], [-9.08, -2.56, 35.35], [-9.35, 1.57, 35.16], [-7.44, 1.33, 34.52], [-0.31, 4.66, 34.21], [-7.6, -0.44, 33.56], [-7.37, 3.07, 33.45]], "largest_force_eV_per_A": 0.066}, "notes_on_the_results": {"warnings": ["Spin–orbit coupling may close or invert GeSb₂Te₄'s gap, so its edges may be out by a few tenths of an eV.", "HfO₂'s bare levels, and so the dipole, are those of its partly filled plane, and may be far from a real surface's. So may the line-up, where the crystals hardly bond.", "The comparison with measurements had no search of the whole zone, and took every spin–orbit shift from r²SCAN, so it doesn't test how the edges of GeSb₂Te₄ are found here."]}, "run_times": ["structure search with the learned potential PET-MAD and D3 (196 atoms): 462 s on 16 vCPUs (AMD EPYC).", "r²SCAN+rVV10 potentials and edges of a bulk crystal in our DFT code, 2 runs (7 to 12 atoms): 10 to 18 s each on 16 vCPUs (Intel Xeon).", "HSE06 band edges of a bulk crystal in our DFT code, 2 runs (7 to 12 atoms): 11 to 31 s each on 16 vCPUs (AMD EPYC).", "r²SCAN+rVV10 relaxation of a slab in our DFT code, 3 runs (70 to 196 atoms): 88 to 1,355 s each on 16 vCPUs (AMD EPYC).", "r²SCAN+rVV10 single point of a slab in our DFT code, 3 runs (70 to 196 atoms): 50 to 520 s each on 16 vCPUs (AMD EPYC).", "HSE06 band edges of GeSb₂Te₄, at listed points and over the zone, in our DFT code (7 atoms): 35 s on 16 vCPUs (Intel Xeon).", "HSE06 band edges of GeSb₂Te₄ over the zone, without and with spin–orbit coupling, each started from r²SCAN, in our DFT code (7 atoms): 131 s on 16 vCPUs (Intel Xeon).", "HSE06 band edges of HfO₂, at listed points and over the zone, in our DFT code (12 atoms): 15 s on 16 vCPUs (AMD EPYC)."]}